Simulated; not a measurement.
{"formula": "La3PdGe3", "space_group": "C2/m", "property": "orbital make-up of the electronic states", "method": {"name": "r²SCAN, with Löwdin's projections of the states", "program": "our DFT code", "known_error": "In our tests on 61 crystals, our DFT code and VASP agreed within 0.05 eV on a centre and 1 point on a share nine times in ten, but another choice of orbitals often changes a share by 10 to 60% of itself, and typically moves a centre by 0.1 eV, or by 0.3 for an early metal's d and 0.7 for a metal's p."}, "notes": ["Our DFT code projects the states on free atoms' orbitals, made orthogonal by Löwdin's method, and our own script averages over energy, so counts and shares are approximate.", "A shell's centre is the mean energy of the middle 80% of its filled states, over all its element's atoms, and its marks are the means around their 10% and 90% points. Its count includes its share of the bonds, so a formally empty shell has one too.", "Energies are from the Fermi level, and states are counted down to −12 eV, or −17 for La 5d, Ge 4s and Ge 4p. A shell may have gaps between its marks, so its centre is a mean and needn't be a level. Weight in a distant band can pull a mark far out, and the centre too.", "Densities of states are of both spins, and are converged to about 5%, except beside narrow peaks and in dips. Those at the Fermi level are averaged over about 0.1 eV, so beside a steep edge they take in its tail.", "The rest of the states lies in shells that aren't named, such as most elements' outer s, or in no orbital, as between the atoms. Most metals' empty p shells aren't projected on, so their neighbours' counts and shares take in part of that weight.", "The d shell of La is wide enough to take in part of the neighbours' states, so its weight in the filled states and at the Fermi level can be too high.", "The f shell of La is empty in the free atom, so its count is mixed in from other states, and its weight in the filled states and at the Fermi level depends much on the projection.", "The remaining notes are on the crystal's structure and ground state.", "r²SCAN can give a metal moments that are too large, or that the real one lacks, and can choose the wrong order."], "caution": "The crystal's structure or ground state is in some doubt; see the notes after the results.", "values": {"filled_shells": {"La 5d": {"electrons_per_atom": 2.1, "centre_eV": -2.15, "lower_mark_eV": -6.8, "upper_mark_eV": -0.4}, "La 4f": {"electrons_per_atom": 0.2, "centre_eV": -1.69, "lower_mark_eV": -4.8, "upper_mark_eV": -0.3}, "Pd 4d": {"electrons_per_atom": 9.2, "centre_eV": -3.37, "lower_mark_eV": -4.1, "upper_mark_eV": -2.0}, "Ge 4s": {"electrons_per_atom": 1.3, "centre_eV": -8.46, "lower_mark_eV": -10.0, "upper_mark_eV": -5.2}, "Ge 4p": {"electrons_per_atom": 2.8, "centre_eV": -2.37, "lower_mark_eV": -5.0, "upper_mark_eV": -0.8}}, "states_at_the_fermi_level_per_eV_per_atom": 0.31, "mean_states_per_eV_per_atom_in_ranges_from_the_fermi_level": {"−1.5 to 0 eV": 0.58, "−0.3 to 0 eV": 0.32, "0 to 0.3 eV": 0.6, "0 to 1.5 eV": 0.68}, "shares_at_the_fermi_level_percent": {"La 5d": 60, "Ge 4p": 21, "La 4f": 6, "Pd 4d": 5, "Ge 4s": 2, "the rest": 6}, "states_at_the_fermi_level_per_eV_per_atom_of_its_element": {"La 5d": 0.44, "La 4f": 0.042, "Pd 4d": 0.11, "Ge 4s": 0.013, "Ge 4p": 0.15}}, "structure": {"cell": {"a": 11.266, "b": 4.471, "c": 15.242, "beta": 112.36}, "sites": [["La", "4i", 0.0858, 0, 0.3993], ["La", "4i", 0.1019, 0, 0.9245], ["La", "4i", 0.2624, 0, 0.223], ["Pd", "4i", 0.2197, 0, 0.6313], ["Ge", "4i", 0.3867, 0, 0.4414], ["Ge", "4i", 0.3894, 0, 0.925], ["Ge", "4i", 0.4473, 0, 0.773]], "relaxed_in": "r²SCAN", "starting_structure": "a guess, made by putting other elements into a known structure and scaling its cell"}, "ground_state": {"method": "r²SCAN", "program": "our DFT code", "energy_above_hull_meV_per_atom": 10, "magnetic_order": "antiferromagnetic", "kind_of_order_is_decided_in_this_method": false}, "notes_on_the_results": {"notes": ["Within 1.5 eV of the Fermi level the density of states, per eV and atom and averaged over about 0.1 eV, is highest (1.04) at the upper end of that range. Within 1.5 eV of the Fermi level it is lowest (0.28) at −0.10 eV.", "The remaining notes are on the crystal's structure and ground state.", "The crystal's relaxation moved far from the starting structure.", "The magnetic order is undecided, since the lowest states are too close to rank with confidence."]}, "run_times": {"this_property": ["Our DFT code, r²SCAN single point with density of states (28 atoms, 243 k-points, 768-point k-mesh for the density of states, spin-polarised): 12 min on 16 vCPUs (Intel Xeon)."]}}